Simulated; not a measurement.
{"formula": "Ti6VRh5", "space_group": "Immm", "property": "orbital make-up of the electronic states", "method": {"name": "r²SCAN, with Löwdin's projections of the states", "program": "our DFT code", "known_error": "In our tests on 61 crystals, our DFT code and VASP agreed within 0.05 eV on a centre and 1 point on a share nine times in ten, but another choice of orbitals often changes a share by 10 to 60% of itself, and typically moves a centre by 0.1 eV, or by 0.3 for an early metal's d and 0.7 for a metal's p."}, "notes": ["Our DFT code projects the states on free atoms' orbitals, made orthogonal by Löwdin's method, and our own script averages over energy, so counts and shares are approximate.", "A shell's centre is the mean energy of the middle 80% of its filled states, over all its element's atoms, and its marks are the means around their 10% and 90% points. Its count includes its share of the bonds, so a formally empty shell has one too.", "Energies are from the Fermi level, and states are counted down to −12 eV, or −17 for Ti 3d and V 3d. A shell may have gaps between its marks, so its centre is a mean and needn't be a level. Weight in a distant band can pull a mark far out, and the centre too.", "Densities of states are of both spins, and are converged to about 5%, except beside narrow peaks and in dips. Those at the Fermi level are averaged over about 0.1 eV, so beside a steep edge they take in its tail.", "The rest of the states lies in shells that aren't named, such as most elements' outer s, or in no orbital, as between the atoms. Most metals' empty p shells aren't projected on, so their neighbours' counts and shares take in part of that weight."], "values": {"filled_shells": {"Ti 3d": {"electrons_per_atom": 2.8, "centre_eV": -2.54, "lower_mark_eV": -4.8, "upper_mark_eV": -0.5}, "V 3d": {"electrons_per_atom": 4.2, "centre_eV": -1.19, "lower_mark_eV": -3.5, "upper_mark_eV": -0.5}, "Rh 4d": {"electrons_per_atom": 8.3, "centre_eV": -3.69, "lower_mark_eV": -5.0, "upper_mark_eV": -2.1}}, "states_at_the_fermi_level_per_eV_per_atom": 0.65, "mean_states_per_eV_per_atom_in_ranges_from_the_fermi_level": {"−1.5 to 0 eV": 0.69, "−0.3 to 0 eV": 0.49, "0 to 0.3 eV": 1.02, "0 to 1.5 eV": 1.55}, "shares_at_the_fermi_level_percent": {"Ti 3d": 52, "Rh 4d": 30, "V 3d": 6, "the rest": 11}, "states_at_the_fermi_level_per_eV_per_atom_of_its_element": {"Ti 3d": 0.68, "V 3d": 0.49, "Rh 4d": 0.47}}, "structure": {"cell": {"a": 4.309, "b": 6.308, "c": 12.904}, "sites": [["Ti", "4g", 0, 0.2437, 0], ["Ti", "8l", 0, 0.2548, 0.3359], ["V", "2b", 0, 0.5, 0.5], ["Rh", "2c", 0.5, 0.5, 0], ["Rh", "4i", 0, 0, 0.1692], ["Rh", "4j", 0.5, 0, 0.3337]], "relaxed_in": "r²SCAN", "starting_structure": "a guess, made by putting other elements into a known structure and scaling its cell"}, "ground_state": {"method": "r²SCAN", "program": "our DFT code", "energy_above_hull_meV_per_atom": 0, "magnetic_order": "none"}, "notes_on_the_results": {"notes": ["Within 1.5 eV of the Fermi level the density of states, per eV and atom and averaged over about 0.1 eV, is highest (1.93) at +1.05 eV. Within 1.5 eV of the Fermi level it is lowest (0.42) at −0.30 eV."]}, "run_times": {"this_property": ["Our DFT code, r²SCAN single point with density of states (12 atoms, 9×9×9 k-mesh, 16×16×16 k-mesh for the density of states): 72 s on 16 vCPUs (Intel Xeon)."]}}